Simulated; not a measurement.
{"property": "segregation of a dopant, solute or vacancy to a planar fault", "host": "Pt", "host_structure": "fcc", "fault": "top of the slip by 1/6[1 1 -2] on (1 1 1)", "guest": "Au on a site of Pt", "series": ["Guests on sites of Pt at the top of the slip by 1/6[1 1 -2] on (1 1 1) in fcc Pt"], "definition": "A segregation energy is that of the cell with the guest at a site, less that with it at the reference, 10.3 Å from the fault's middle. A negative one means that the fault binds the guest. The crystal has slipped by 0.88 of the vector, where its energy is highest, so a negative one lowers the barrier to slip.", "method": "r²SCAN, with plane waves and PAW, in a fixed periodic cell of 120 sites, in which the faults lie 23 Å apart and the guest 9.7 Å from its images. The learned potential PET-MAD, which knows no charge, relaxed 15 starts, with the guest or its neighbours pushed off each site. r²SCAN relaxed every atom, from each ideal site, keeping each start's symmetry, with each atomic plane's centre held sideways. The plane waves faded out smoothly about a cutoff of 570 eV, with Gaussian smearing of 0.2 eV, and energies are taken to zero width. It was relaxed on 4×4×1 k-points, and its energy is on 7×7×2. The DFT code's search for lower electronic states ran on each final structure, on the coarser mesh, and included magnetic ones. PBEsol and RPBE repeated the main sites as single points on r²SCAN's structures, at 330 and 330 eV. The structures were scaled by 0.994 for PBEsol and 1.013 for RPBE, which brings the pure host to that functional's own volume. There is no spin–orbit coupling, and no vibration or temperature. Neighbours are listed out to 3.40 Å, or to 1.22 times the nearest one's distance if that is more.", "known_errors": "These segregation energies haven't been checked against measurements. Wider or longer cells, or denser k-meshes, moved the energies of ten substitutional solutes in nonmagnetic elemental metals by 0.005 eV (5%) on average, and at most by 0.02. Larger cells weren't tried in compounds. A search with three times the starts and no symmetry changed one of 13 cases drawn at random, none of them an interstitial, by over 0.01 eV. That was Ni in TiN, by 0.06, which can leave its site in several directions. A metal's expansion is an estimate, corrected by the finer mesh's stress and a guessed stiffness, and can differ by 0.05 Å from its relaxed structure's.", "segregation_energy_on_the_site_nearest_the_fault's_middle_eV": {"r2SCAN": -0.073, "PBEsol": -0.065, "RPBE": -0.068}, "agreement": "The methods agree on the sign. They span 0.008, or 12% of their mean size.", "sites": [{"height_ang": -1.17, "segregation_energy_eV": {"r2SCAN": -0.073, "PBEsol": -0.065, "RPBE": -0.068}, "r2SCAN": {"without_the_guest": {"neighbours_ang": "8 Pt at 2.787, 3 Pt at 2.806, 1 Pt at 2.950", "bader_charge_e": -0.01}, "neighbours_ang": "3 Pt at 2.806, 3 Pt at 2.811, 2 Pt at 2.816, 3 Pt at 2.835, 1 Pt at 2.944", "move_off_the_site_ang": 0.02, "bader_charge_e": 0.03, "segregation_on_the_coarser_mesh_eV": -0.069}}, {"height_ang": -3.47, "segregation_energy_eV": {"r2SCAN": -0.036, "PBEsol": -0.028, "RPBE": -0.03}, "r2SCAN": {"without_the_guest": {"neighbours_ang": "3 Pt at 2.782, 6 Pt at 2.787, 3 Pt at 2.806", "bader_charge_e": 0.01}, "neighbours_ang": "6 Pt at 2.803, 3 Pt at 2.812, 3 Pt at 2.824", "move_off_the_site_ang": 0.02, "bader_charge_e": 0.05, "segregation_on_the_coarser_mesh_eV": -0.032}}, {"height_ang": -5.74, "segregation_energy_eV": {"r2SCAN": 0.011}, "r2SCAN": {"without_the_guest": {"neighbours_ang": "6 Pt at 2.784, 6 Pt at 2.787", "bader_charge_e": 0.0}, "neighbours_ang": "12 Pt at 2.803", "move_off_the_site_ang": 0.01, "bader_charge_e": 0.05, "segregation_on_the_coarser_mesh_eV": 0.015}}, {"height_ang": -8.01, "segregation_energy_eV": {"r2SCAN": 0.006}, "r2SCAN": {"without_the_guest": {"neighbours_ang": "12 Pt at 2.786", "bader_charge_e": 0.0}, "neighbours_ang": "6 Pt at 2.803, 6 Pt at 2.807", "move_off_the_site_ang": 0.0, "bader_charge_e": 0.04, "segregation_on_the_coarser_mesh_eV": 0.005}}, {"height_ang": -10.29, "role": "the reference", "stands_at_eV": 0.0, "r2SCAN": {"without_the_guest": {"neighbours_ang": "12 Pt at 2.787", "bader_charge_e": 0.0}, "neighbours_ang": "6 Pt at 2.803, 6 Pt at 2.809", "move_off_the_site_ang": 0.0, "bader_charge_e": 0.04}}], "change_in_the_fault's_energy_for_each_percent_of_those_sites_mJ_per_m2": {"about": "It's an estimate for dilute guests spread at random, with no segregation. One part sums the energies on the 6 atomic planes of Pt nearest the fault, and is uncertain by about 0.9, from the reference alone. The other is from the fault's own stress, as each per cent changes the lattice by +0.043%, taken as alike along all axes.", "r2SCAN": -2.8, "its_parts": {"from_the_sites": -4.7, "from_the_lattice": 1.9}}, "relaxation_volume_at_the_reference_from_the_cell's_pressure_r2SCAN_ang3": 2.0, "clean_fault_r2SCAN": {"energy_mJ_per_m2": 338, "expansion_along_the_normal_ang": 0.09, "volume_for_each_site_ang3": 15.37}, "perfect_crystal_r2SCAN": {"space_group": "Fm-3m (225)", "unstrained_cell_to_which_the_indices_refer": {"a_ang": 3.942, "b_ang": 3.942, "c_ang": 3.942, "alpha": 90.0, "beta": 90.0, "gamma": 90.0}, "bulk_modulus_at_fixed_shape_and_sites_GPa": 271}, "structures_r2SCAN": {"about": "The atoms are those nearest the guest, in Å from it, with z along the fault's normal.", "cell_ang": [[8.361, -4.827, 0.0], [0.0, 9.655, 0.0], [-0.167, 1.513, 22.847]], "at_a_height_of_-1.17_ang": ["Au 0.000 0.000 0.000", "Pt -1.400 2.429 -0.015", "Pt 1.404 -2.428 -0.016", "Pt -0.166 1.535 2.346", "Pt 1.247 -0.913 2.345", "Pt -1.407 -2.435 -0.020", "Pt -2.812 -0.002 -0.020", "Pt 1.409 2.437 -0.021", "Pt 2.817 0.001 -0.022", "Pt -1.397 -0.808 -2.331", "Pt 0.002 1.616 -2.329", "Pt 1.401 -0.808 -2.329", "Pt -1.562 -0.903 2.327", "Pt 2.614 1.509 2.315", "Pt -2.781 1.608 -2.319", "Pt 0.002 -3.214 -2.319", "Pt 2.785 1.607 -2.319", "Pt -2.948 1.510 2.318", "Pt -0.166 -3.309 2.318", "Pt -0.166 -0.097 4.621", "Pt 1.225 3.927 2.321", "Pt 4.014 -0.903 2.320", "Pt -4.178 2.414 -0.023", "Pt -1.564 3.930 2.322", "Pt 0.002 -4.826 -0.021", "Pt 2.622 -3.320 2.322", "Pt -4.179 -2.414 -0.025", "Pt -2.785 -3.217 -2.326", "Pt -1.390 4.022 -2.325", "Pt 2.789 -3.216 -2.325"], "at_the_reference": ["Au 0.000 0.000 0.000", "Pt 1.401 2.427 0.001", "Pt 2.803 0.000 0.000", "Pt -1.401 -2.427 0.001", "Pt 1.401 -2.427 0.001", "Pt -2.803 0.000 0.001", "Pt -1.401 2.427 0.001", "Pt 1.403 0.810 2.295", "Pt 1.403 -0.810 -2.295", "Pt -1.403 0.810 2.295", "Pt -1.404 -0.810 -2.295", "Pt 0.000 -1.620 2.295", "Pt 0.000 1.620 -2.295", "Pt 2.785 1.608 -2.276", "Pt -2.785 -1.608 2.276", "Pt 0.000 -3.216 -2.276", "Pt 2.785 -1.608 2.276", "Pt -2.785 1.608 -2.275", "Pt 0.000 3.216 2.276", "Pt 4.180 2.414 0.001", "Pt 0.000 -4.827 0.001", "Pt 4.181 -2.414 0.001", "Pt 0.000 1.609 4.553", "Pt -1.393 -0.805 4.553", "Pt 1.393 -0.805 4.553", "Pt 2.787 3.219 2.280", "Pt 4.181 -0.805 -2.280", "Pt -2.788 -3.219 -2.280", "Pt -1.394 4.023 -2.280", "Pt 1.394 -4.023 2.280"]}, "run_times": ["r²SCAN relaxation of the perfect crystal, in the DFT code (1 atoms): 16 s on 8 vCPUs (AMD EPYC).", "r²SCAN single points of the perfect crystal, in the DFT code (10 atoms): 279 s on 8 vCPUs (AMD EPYC).", "r²SCAN relaxations and single points along a slip, in the DFT code, 2 runs (10 atoms): 552 to 7,448 s each on 16 vCPUs (Intel Xeon, Intel Xeon 6975P-C).", "a search of a guest's sites and forms on the learned potential PET-MAD (120 atoms): 44 s on 16 vCPUs (Intel Xeon).", "r²SCAN runs of the wide cell without a guest, in the DFT code, 2 runs (120 atoms): 274 to 2,115 s each on 16 vCPUs (AMD EPYC, Intel Xeon 6975P-C).", "r²SCAN relaxation and single point of a guest at one site, in the DFT code, 2 runs (120 atoms): 2,173 to 2,928 s each on 32 vCPUs (AMD EPYC 9755, Intel Xeon).", "r²SCAN relaxation and single point of a guest at one site, in the DFT code, 3 runs (120 atoms): 85 to 87 s each on one H100.", "PBEsol search for the perfect crystal's volume, in the DFT code (1 atoms): 5 s on 8 vCPUs (AMD EPYC).", "PBEsol single points on r²SCAN's structures, in the DFT code, 3 runs (120 atoms): 923 to 1,078 s each on 16 vCPUs (AMD EPYC 9755).", "RPBE search for the perfect crystal's volume, in the DFT code (1 atoms): 5 s on 8 vCPUs (AMD EPYC).", "RPBE single points on r²SCAN's structures, in the DFT code, 3 runs (120 atoms): 1,022 to 1,123 s each on 16 vCPUs (AMD EPYC 9755)."]}